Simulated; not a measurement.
{"formula": "Ca4IrAg", "space_group": "C2/c", "property": "orbital make-up of the electronic states", "method": {"name": "r²SCAN, with Löwdin's projections of the states", "program": "our DFT code", "known_error": "In our tests on 61 crystals, our DFT code and VASP agreed within 0.05 eV on a centre and 1 point on a share nine times in ten, but another choice of orbitals often changes a share by 10 to 60% of itself, and typically moves a centre by 0.1 eV, or by 0.3 for an early metal's d and 0.7 for a metal's p."}, "notes": ["Our DFT code projects the states on free atoms' orbitals, made orthogonal by Löwdin's method, and our own script averages over energy, so counts and shares are approximate.", "A shell's centre is the mean energy of the middle 80% of its filled states, over all its element's atoms, and its marks are the means around their 10% and 90% points. Its count includes its share of the bonds, so a formally empty shell has one too.", "Energies are from the Fermi level, and states are counted down to −12 eV. A shell may have gaps between its marks, so its centre is a mean and needn't be a level. Weight in a distant band can pull a mark far out, and the centre too.", "Densities of states are of both spins, and are converged to about 5%, except beside narrow peaks and in dips. Those at the Fermi level are averaged over about 0.1 eV, so beside a steep edge they take in its tail.", "The empty d shell of Ca is projected on for the shares, and not for the counts.", "The d shell of Ca is wide enough to take in part of the neighbours' states, so its weight at the Fermi level can be too high.", "These states are calculated without spin–orbit coupling, which would split Ir 5d."], "caution": "Some of these results are doubtful; see the notes after them.", "values": {"filled_shells": {"Ir 5d": {"electrons_per_atom": 8.8, "centre_eV": -2.09, "lower_mark_eV": -2.7, "upper_mark_eV": -1.2}, "Ag 4d": {"electrons_per_atom": 9.9, "centre_eV": -5.04, "lower_mark_eV": -5.1, "upper_mark_eV": -4.9}}, "states_at_the_fermi_level_per_eV_per_atom": 0.53, "mean_states_per_eV_per_atom_in_ranges_from_the_fermi_level": {"−1.5 to 0 eV": 0.58, "−0.3 to 0 eV": 0.47, "0 to 0.3 eV": 0.54, "0 to 1.5 eV": 0.78}, "shares_at_the_fermi_level_percent": {"Ca 3d": 49, "Ir 5d": 6, "Ag 4d": 1, "the rest": 45}, "states_at_the_fermi_level_per_eV_per_atom_of_its_element": {"Ca 3d": 0.38, "Ir 5d": 0.18, "Ag 4d": 0.022}}, "structure": {"cell": {"a": 9.292, "b": 13.629, "c": 6.406, "beta": 121.04}, "sites": [["Ca", "8f", 0.1153, 0.1692, 0.0856], ["Ca", "8f", 0.2126, 0.4376, 0.2903], ["Ir", "4e", 0, 0.0009, 0.25], ["Ag", "4e", 0, 0.6368, 0.25]], "relaxed_in": "r²SCAN", "starting_structure": "a guess, made by putting other elements into another crystal's structure, and relaxing or resizing it with learned potentials"}, "ground_state": {"method": "r²SCAN", "program": "our DFT code", "energy_above_hull_meV_per_atom": 1, "magnetic_order": "none"}, "notes_on_the_results": {"notes": ["Within 1.5 eV of the Fermi level the density of states, per eV and atom and averaged over about 0.1 eV, is highest (1.15) at the upper end of that range. Within 1.5 eV of the Fermi level it is lowest (0.41) at −0.30 eV.", "The rest of the states lies in shells that aren't named, such as most elements' outer s, or in no orbital, as between the atoms. At the Fermi level it is so large that the named shells are a poor description. Most metals' empty p shells aren't projected on, so their neighbours' counts and shares take in part of that weight.", "The remaining notes are on the crystal's structure and ground state.", "The crystal's relaxation began in space group P-1 with 12 atoms in the primitive cell, and ended within 0.03 Å of the higher symmetry of space group C2/c."]}, "run_times": {"this_property": ["Our DFT code, r²SCAN single point with density of states, 2 runs (12 atoms, 150 k-points, 1,200-point k-mesh for the density of states): 86 to 90 s each on 16 vCPUs (AMD EPYC).", "Of these, the runs added for the analysis of the shells (methods run: r²SCAN) used 23 vCPU-minutes.", "Of these, the runs added for the analysis of the Fermi level (methods run: r²SCAN) used 24 vCPU-minutes.", "A calculation may also rest on runs that weren't added for it."]}}